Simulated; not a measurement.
{"series": "Wet etching by H₃O⁺ (hydrolysis), with no further water molecules: Si–OSiH₃, with F or OSiH₃ on the centre", "what_changes": "the number of OSiH₃ groups on the centre", "about": "These values are gathered from the members' own records, and the series may have further members that aren't given here. A pair of members is compared in the methods that have both. The methods disagree on it if two put it in opposite orders, each by more than any stated margin, and it's otherwise too close to tell if one is within that margin. Signs are counted likewise. A percentage is null where the mean size is within the margin. Agreement between methods doesn't show that they're right.", "quantities": [{"quantity": "the free-energy barrier at 25 °C, in kJ/mol, as the largest rise from the separate reactants, their complex or an intermediate", "methods_and_checks": ["Each cluster is a free molecule, whose name gives the bond that breaks after a dash, or as atoms 1 and 2 of its SMILES, and one step's rate isn't a film's etch rate. The functionals' values are def2-TZVPD single points by PySCF 2.15.1, in SMD water unless another continuum is named, on B3LYP-D4's structures, which a learned potential proposed, and with B3LYP-D4's vibrations. Any CCSD(T) is Psi4 1.11's DLPNO, with MP2's correction to the basis limit and ωB97M-V's solvation. The separate reactants are the cluster alone, and the etchant with its waters, each at 1 mol/L but for water, which is pure. Every method's barrier is along the path whose top is the lowest found by ωB97M-V, though it may start from a minimum beside that path, and every method's highest free energy is on that same path, which needn't be the lowest by the other methods. These calculations missed their check against measurements. ωB97M-V's barriers are 13 kJ/mol (17%) off on average for molecules in water, and order 49 of 53 clearly different pairs rightly, but its differences are about as far off as the measured ones are large. Against films' etch rates it's 27 kJ/mol (30%) off for Si, Ge and their compounds, and 44 (54%) too low for metals' oxides. It orders only 24 of 35 clear pairs of films rightly, and wrongly makes nitride faster than silica in dilute HF, and Ge slower than Si in H₂O₂.", "The continuum alone hydrates a small ion too weakly, so with few waters the separate reactants lie too high, by tens of kJ/mol where there are none, and the levels above them are too low. The barrier can still be much higher, with so little water to carry a proton or hydrate the group that leaves.", "Water's own path also runs in such a bath, so a barrier above water's doesn't mean that this etchant slows the step."], "members": [{"member": "SiF₃–OSiH₃", "note": "Associative. Its record lists a doubt.", "ωB97M-V": 109.9, "PBE0-D3(BJ)": 110.7, "r²SCAN-D4": 111.0, "LC-ωPBE-D3(BJ)": 113.3, "CCSD(T)": 115.1, "ωB97M-V in C-PCM": 99.5}, {"member": "Si(OSiH₃)F₂–OSiH₃", "note": "Associative. Its record lists a doubt.", "ωB97M-V": 102.4, "PBE0-D3(BJ)": 105.1, "r²SCAN-D4": 105.9, "LC-ωPBE-D3(BJ)": 105.5, "CCSD(T)": 107.7, "ωB97M-V in C-PCM": 86.0}], "agreement": {"margin": 4.0, "all methods": {"on_each_member's_sign": {"agree": 2, "disagree": 0}, "on_each_pair's_order": {"agree": 1, "disagree": 0}}, "PBE0-D3(BJ) against ωB97M-V": {"on_each_member's_sign": {"agree": 2, "disagree": 0}, "on_each_pair's_order": {"agree": 1, "disagree": 0}, "mean_difference": 1.75, "mean_absolute_difference_as_percent_of_the_mean_size": 1.6, "mean_absolute_difference_in_changes_between_members_as_percent_of_their_mean_size": 25.3}, "r²SCAN-D4 against ωB97M-V": {"on_each_member's_sign": {"agree": 2, "disagree": 0}, "on_each_pair's_order": {"agree": 1, "disagree": 0}, "mean_difference": 2.3, "mean_absolute_difference_as_percent_of_the_mean_size": 2.2, "mean_absolute_difference_in_changes_between_members_as_percent_of_their_mean_size": 32.0}, "LC-ωPBE-D3(BJ) against ωB97M-V": {"on_each_member's_sign": {"agree": 2, "disagree": 0}, "on_each_pair's_order": {"agree": 1, "disagree": 0}, "mean_difference": 3.25, "mean_absolute_difference_as_percent_of_the_mean_size": 3.1, "mean_absolute_difference_in_changes_between_members_as_percent_of_their_mean_size": 4.0}, "CCSD(T) against ωB97M-V": {"on_each_member's_sign": {"agree": 2, "disagree": 0}, "on_each_pair's_order": {"agree": 1, "disagree": 0}, "mean_difference": 5.25, "mean_absolute_difference_as_percent_of_the_mean_size": 4.9, "mean_absolute_difference_in_changes_between_members_as_percent_of_their_mean_size": 1.3}, "ωB97M-V in C-PCM against ωB97M-V": {"on_each_member's_sign": {"agree": 2, "disagree": 0}, "on_each_pair's_order": {"agree": 1, "disagree": 0}, "mean_difference": -13.4, "mean_absolute_difference_as_percent_of_the_mean_size": 12.6, "mean_absolute_difference_in_changes_between_members_as_percent_of_their_mean_size": 80.0}}}, {"quantity": "the path's highest free energy above the separate reactants at 25 °C, in kJ/mol", "methods_and_checks": ["Each cluster is a free molecule, whose name gives the bond that breaks after a dash, or as atoms 1 and 2 of its SMILES, and one step's rate isn't a film's etch rate. The functionals' values are def2-TZVPD single points by PySCF 2.15.1, in SMD water unless another continuum is named, on B3LYP-D4's structures, which a learned potential proposed, and with B3LYP-D4's vibrations. Any CCSD(T) is Psi4 1.11's DLPNO, with MP2's correction to the basis limit and ωB97M-V's solvation. The separate reactants are the cluster alone, and the etchant with its waters, each at 1 mol/L but for water, which is pure. Every method's barrier is along the path whose top is the lowest found by ωB97M-V, though it may start from a minimum beside that path, and every method's highest free energy is on that same path, which needn't be the lowest by the other methods. These calculations missed their check against measurements. ωB97M-V's barriers are 13 kJ/mol (17%) off on average for molecules in water, and order 49 of 53 clearly different pairs rightly, but its differences are about as far off as the measured ones are large. Against films' etch rates it's 27 kJ/mol (30%) off for Si, Ge and their compounds, and 44 (54%) too low for metals' oxides. It orders only 24 of 35 clear pairs of films rightly, and wrongly makes nitride faster than silica in dilute HF, and Ge slower than Si in H₂O₂.", "The continuum alone hydrates a small ion too weakly, so with few waters the separate reactants lie too high, by tens of kJ/mol where there are none, and the levels above them are too low. The barrier can still be much higher, with so little water to carry a proton or hydrate the group that leaves.", "Water's own path also runs in such a bath, so a barrier above water's doesn't mean that this etchant slows the step."], "members": [{"member": "SiF₃–OSiH₃", "ωB97M-V": 109.9, "PBE0-D3(BJ)": 110.7, "r²SCAN-D4": 111.0, "LC-ωPBE-D3(BJ)": 113.3, "CCSD(T)": 115.1, "ωB97M-V in C-PCM": 99.5}, {"member": "Si(OSiH₃)F₂–OSiH₃", "ωB97M-V": 102.4, "PBE0-D3(BJ)": 105.1, "r²SCAN-D4": 105.9, "LC-ωPBE-D3(BJ)": 105.5, "CCSD(T)": 107.7, "ωB97M-V in C-PCM": 86.0}], "agreement": {"margin": 4.0, "all methods": {"on_each_member's_sign": {"agree": 2, "disagree": 0}, "on_each_pair's_order": {"agree": 1, "disagree": 0}}, "PBE0-D3(BJ) against ωB97M-V": {"on_each_member's_sign": {"agree": 2, "disagree": 0}, "on_each_pair's_order": {"agree": 1, "disagree": 0}, "mean_difference": 1.75, "mean_absolute_difference_as_percent_of_the_mean_size": 1.6, "mean_absolute_difference_in_changes_between_members_as_percent_of_their_mean_size": 25.3}, "r²SCAN-D4 against ωB97M-V": {"on_each_member's_sign": {"agree": 2, "disagree": 0}, "on_each_pair's_order": {"agree": 1, "disagree": 0}, "mean_difference": 2.3, "mean_absolute_difference_as_percent_of_the_mean_size": 2.2, "mean_absolute_difference_in_changes_between_members_as_percent_of_their_mean_size": 32.0}, "LC-ωPBE-D3(BJ) against ωB97M-V": {"on_each_member's_sign": {"agree": 2, "disagree": 0}, "on_each_pair's_order": {"agree": 1, "disagree": 0}, "mean_difference": 3.25, "mean_absolute_difference_as_percent_of_the_mean_size": 3.1, "mean_absolute_difference_in_changes_between_members_as_percent_of_their_mean_size": 4.0}, "CCSD(T) against ωB97M-V": {"on_each_member's_sign": {"agree": 2, "disagree": 0}, "on_each_pair's_order": {"agree": 1, "disagree": 0}, "mean_difference": 5.25, "mean_absolute_difference_as_percent_of_the_mean_size": 4.9, "mean_absolute_difference_in_changes_between_members_as_percent_of_their_mean_size": 1.3}, "ωB97M-V in C-PCM against ωB97M-V": {"on_each_member's_sign": {"agree": 2, "disagree": 0}, "on_each_pair's_order": {"agree": 1, "disagree": 0}, "mean_difference": -13.4, "mean_absolute_difference_as_percent_of_the_mean_size": 12.6, "mean_absolute_difference_in_changes_between_members_as_percent_of_their_mean_size": 80.0}}}]}